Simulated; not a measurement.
{"material": "P4₂/mnm MoO₂(001) on R-3m NaYS₂(10-14)", "family": "metals on semiconductors and insulators", "design": {"substrate": "NaYS2", "film": "MoO2 P4_2/mnm", "fit": 1}, "method": "One abrupt interface between two stoichiometric slabs in vacuum, at 0 K, with the film strained to the substrate. Indices are on the axes of each space group's standard setting. Each crystal was relaxed beforehand in r²SCAN+rVV10 in VASP. The learned potential PET-MAD ranked its faces and endings, and with D3 chose the arrangement, and but for magnetic metals and some other magnets set the film's thinning and inner displacements and each slab's far face, which DFT holds as they are. r²SCAN+rVV10 in our DFT code (PAW, 480 eV, dipole correction) relaxed up to 6 Å on each side of the interface, and the same atoms of each slab alone, for up to three pairs of endings. The values are those of the pair with the highest work of separation less the cost of its two cuts, which is the potential's less what the bare slabs gain in DFT. Band edges are those of the unstrained bulk crystals in HSE06, plus any spin–orbit shift from r²SCAN in VASP, lined up by the atoms' potentials in each slab's middle, and followed to the interface along any field there.", "check_against_measurements": {"summary": "The barriers were compared with published measurements on 249 pairs, whatever face was measured and with a pair's two barriers related by its measured gap, and were 0.45 eV off for electrons and 0.53 for holes (root mean square), with the largest misses on wide gaps. Their differences between two substrates under one metal beat predicting none, though for electrons only narrowly without the gaps of over 5 eV, but those between two metals on one substrate didn't: they were 0.44 eV off against 0.38, though 70% of those measured at 0.2 eV or more had the right sign. The works were compared with those of 62 pairs, mostly from liquid drops on ceramics or glass and then raised by 28% (the median by which the solid metals' calculated surface energies exceed their liquids' measured surface tensions), and were 0.76 J/m² too high on average, most of all on nitrides, SiC and diamond, and their differences were worse than predicting none (1.04 against 0.54 J/m²). The dipole is unchecked. Where two metals' barriers were calculated to differ by 0.65 eV or more, the measured difference was typically a third of that, so a ranking of metals is the calculation's, and may not hold in real contacts. The 25 electron barriers that were calculated at 0.6 eV or less, with 1.5 eV or more for holes, were 0.5 eV too low on average. About a fifth of the library was added after this comparison: most of its magnets, ordered alloys and semimetals, every crystal of over 24 atoms, and those with Pr, Nd or a noble gas. Eleven electron barriers with those metals, seven of them Cr's, were then 0.77 eV off, or 0.43 without Cr on BN, which was 2.2 eV too low. Three more were stopped unfinished.", "properties": {"electron barrier": {"bar": "missed, with an error in a change of substrate of 0.63 eV, against a bar of 0.40 and 1.31 for predicting no change", "least_change_taken_as_resolved": "0.65 eV"}, "hole barrier": {"bar": "missed, with an error in a change of substrate of 0.80 eV, against a bar of 0.40 and 1.71 for predicting no change", "least_change_taken_as_resolved": "0.8 eV"}}, "failed": {"a barrier's change between two metals on one substrate": "an error of 0.44 eV, against a bar of 0.40 and 0.38 for predicting no change", "work of separation": "an error in a change of 1.04 J/m², against a bar of 0.45 and 0.54 for predicting no change"}}, "known_limit": "Against measurements of liquid metals on crystals with a gap, this method's works of separation did worse than predicting no change. They are those of ideal, clean faces, and can be many times the measured ones, above all on diamond, SiC and nitrides. Our DFT code often warns that a k-mesh, which is shifted off Γ, lacks the crystal's symmetry. For 107 bulk crystals with that warning, the HSE06 gaps were within 0.1 eV of VASP's. Its effect on the slabs is untested.", "warnings": ["MoO₂ is taken to have no magnetic order, and so has no spin here, whether or not r²SCAN would give it a moment.", "Nothing tests how far the two crystals would react in time, or whether this interface could be grown. Other faces, endings or oxygen contents can give very different values."], "caution": "Some of these results are doubtful; see the notes after them.", "substrate": {"formula": "NaYS2", "space_group": "R-3m", "lattice_lengths_A": [3.959, 3.959, 19.667], "face": "(10-14)", "cells_in_the_ending": 1, "outer_planes_before_relaxing": "NaYS₂, NaYS₂ at 2.9 Å", "on_the_relaxed_bare_face": "each element's outermost atom lies at a depth of 0.0 Å for S, 0.1 Å for Na and 0.3 Å for Y", "hse06_gap_eV": 3.18, "r2scan_rvv10_gap_without_spin_orbit_coupling_eV": 2.63, "spin_orbit_coupling_included": true, "bare_ionisation_energy_eV": 5.78, "bare_electron_affinity_eV": 2.6}, "film": {"formula": "MoO2", "space_group": "P4_2/mnm", "lattice_lengths_A": [4.912, 4.912, 2.706], "face": "(001)", "cells_in_the_ending": 1, "outer_planes_before_relaxing": "MoO₂, MoO₂ at 1.4 Å, MoO₂ at 2.7 Å", "on_the_relaxed_bare_face": "each element's outermost atom lies at a depth of 0.0 Å for O and 1.4 Å for Mo", "note": "The lattice lengths are the unstrained crystal's, and the bare levels the strained film's.", "bare_work_function_eV": 4.79}, "fit": "5 cells of MoO₂(001) on 4 of NaYS₂(10-14), with [2-10] along [4-40-1], in 126.5 Å² and 247 atoms; the film is strained by +2.9% and +1.9% in the plane and −1.3% along its normal", "values": {"electron_barrier_eV": 1.61, "hole_barrier_eV": 1.57, "work_of_separation_J_per_m2": 0.89, "shortest_distance_across_A": 2.17, "interface_dipole_eV": 0.58}, "standard_errors": {}, "definitions": {"electron_barrier_eV": "The substrate's conduction edge less the Fermi level.", "hole_barrier_eV": "The Fermi level less the substrate's valence edge.", "work_of_separation_J_per_m2": "The energy to part the interface into two relaxed slabs, with the film still strained.", "shortest_distance_across_A": "The shortest distance between an atom of the substrate and one of the film.", "interface_dipole_eV": "How far joining raises the film's levels against the substrate's, from where a common vacuum level puts them."}, "search": ["the learned potential PET-MAD, with D3's dispersion, relaxed 32 placings, and has a work of separation of 0.91 J/m² for this one", "NaYS₂ ends, before relaxing and in one cell of its face, in NaYS₂, NaYS₂ at 2.9 Å", "MoO₂ ends, before relaxing and in one cell of its face, in MoO₂, MoO₂ at 1.4 Å, MoO₂ at 2.7 Å"], "other_endings": [], "bonding": "shortest distance across 2.17 Å (O–Y, the film's atom first); contacts within 1.17 times their covalent radii and 0.7 Å of both atoms' shortest: O–Y 4.0 per nm² at 2.17–2.33 Å, Mo–S 3.2 per nm² at 2.46–2.74 Å, O–Na 0.8 per nm² at 2.71 Å", "structure": {"cell_A": [[7.917, 7.992, 0.0], [-7.917, 7.992, 0.0], [0.0, 0.0, 44.8]], "symbols": "S Na Y S S Na Y S S Na Y S S Na Y S S Na Y S S Na Y S S Na Y S S Na Y S S Na Y S S Na Y S S Na Y S S Na Y S S Na Y S S Na Y S S Na Y S S Na Y S S Na Y S S Na Y S S Na Y S S Na Y S S Na Y S S Na Y S S Na Y S S Na Y S S Na Y S S Na Y S S Na Y S S Na Y S Mo O O Mo O O Mo O O Mo O O Mo O O Mo O O Mo O O Mo O O Mo O O Mo O O Mo O O Mo O O Mo O O Mo O O Mo O O Mo O O Mo O O Mo O O Mo O O Mo O O Mo O O Mo O O Mo O O Mo O O Mo O O Mo O O Mo O O Mo O O Mo O O Mo O O Mo O O Mo O O Mo O O Mo O O Mo O O Mo O O Mo O O Mo O O Mo O O Mo O O Mo O O Mo O O Mo O O Mo O O Mo O O", "substrate_atoms": 112, "positions_from_the_learned_potential_A": [[5.94, 6.35, 7.29], [0.0, 12.24, 7.41], [0.0, 8.12, 7.58], [-1.98, 10.04, 7.49], [0.0, 8.28, 10.22], [5.94, 6.17, 10.21], [-1.98, 10.2, 10.22], [-0.0, 12.08, 10.31], [-1.98, 10.24, 12.98], [-0.0, 8.14, 13.05], [-0.0, 12.14, 13.05], [5.94, 6.04, 13.12], [-0.0, 12.2, 15.79], [-1.98, 10.1, 15.87], [5.94, 6.11, 15.87], [-0.0, 8.0, 15.94], [5.94, 6.17, 18.61], [-0.0, 12.06, 18.68], [-0.0, 8.07, 18.68], [-1.98, 9.96, 18.75], [-0.01, 8.17, 21.45], [5.96, 6.03, 21.36], [-1.94, 10.1, 21.46], [0.07, 11.98, 21.59], [-1.99, 10.32, 24.13], [-3.69, 8.12, 24.28], [3.9, 4.29, 23.9], [5.85, 6.05, 24.04], [1.98, 6.35, 7.29], [3.96, 4.25, 7.41], [-3.96, 8.12, 7.58], [1.98, 2.05, 7.49], [-3.96, 8.28, 10.22], [1.98, 6.17, 10.21], [1.98, 2.21, 10.22], [3.96, 4.09, 10.31], [1.98, 2.25, 12.98], [-3.96, 8.14, 13.05], [3.96, 4.14, 13.05], [1.98, 6.04, 13.12], [3.96, 4.21, 15.79], [1.98, 2.11, 15.87], [1.98, 6.11, 15.87], [-3.96, 8.0, 15.94], [1.98, 6.17, 18.61], [3.96, 4.07, 18.68], [-3.96, 8.07, 18.68], [-5.94, 9.96, 18.75], [-3.88, 8.11, 21.42], [1.82, 6.01, 21.45], [-5.92, 9.98, 21.45], [-4.0, 11.93, 21.3], [-5.69, 10.05, 24.11], [-7.8, 7.93, 24.24], [0.18, 3.68, 24.43], [1.7, 5.88, 24.28], [-5.94, 6.35, 7.29], [-3.96, 4.25, 7.41], [3.96, 8.12, 7.58], [1.98, 10.04, 7.49], [3.96, 8.28, 10.22], [-5.94, 6.17, 10.21], [1.98, 10.2, 10.22], [-3.96, 4.09, 10.31], [1.98, 10.24, 12.98], [3.96, 8.14, 13.05], [-3.96, 4.14, 13.05], [-5.94, 6.04, 13.12], [-3.96, 4.21, 15.79], [1.98, 10.1, 15.87], [-5.94, 6.11, 15.87], [3.96, 8.0, 15.94], [-5.94, 6.17, 18.61], [-3.96, 4.07, 18.68], [3.96, 8.07, 18.68], [1.98, 9.96, 18.75], [3.88, 8.13, 21.4], [-5.84, 6.02, 21.57], [1.96, 10.08, 21.53], [3.99, 11.82, 21.98], [1.78, 10.22, 24.5], [-0.16, 7.9, 24.4], [-0.17, 12.27, 24.41], [-5.91, 6.07, 24.58], [-1.98, 6.35, 7.29], [0.0, 4.25, 7.41], [0.0, 0.13, 7.58], [-1.98, 2.05, 7.49], [0.0, 0.29, 10.22], [-1.98, 6.17, 10.21], [-1.98, 2.21, 10.22], [-0.0, 4.09, 10.31], [-1.98, 2.25, 12.98], [-0.0, 0.15, 13.05], [-0.0, 4.14, 13.05], [-1.98, 6.04, 13.12], [-0.0, 4.21, 15.79], [-1.98, 2.11, 15.87], [-1.98, 6.11, 15.87], [-0.0, 0.01, 15.94], [-1.98, 6.17, 18.61], [-0.0, 4.07, 18.68], [-0.0, 0.07, 18.68], [5.94, 9.96, 18.75], [0.03, 0.1, 21.39], [-1.96, 5.93, 21.56], [5.92, 9.94, 21.58], [-0.06, 3.8, 21.63], [6.02, 9.69, 24.45], [3.63, 7.86, 24.15], [3.99, 11.78, 24.95], [-1.87, 5.46, 24.66], [0.86, 10.13, 37.27], [3.21, 5.4, 37.5], [1.68, 8.47, 37.51], [2.44, 6.93, 36.17], [0.68, 6.03, 36.15], [4.2, 7.83, 36.15], [0.86, 10.12, 34.85], [3.14, 5.53, 34.87], [1.73, 8.34, 34.87], [2.44, 6.93, 33.66], [0.65, 6.02, 33.49], [4.23, 7.84, 33.49], [0.86, 10.13, 32.1], [3.14, 5.54, 32.1], [1.74, 8.33, 32.1], [2.45, 6.95, 30.69], [0.69, 6.01, 30.78], [4.24, 7.86, 30.74], [0.8, 10.23, 29.42], [3.17, 5.58, 29.35], [1.71, 8.39, 29.46], [2.34, 7.1, 28.23], [0.77, 5.97, 28.08], [4.17, 7.85, 27.94], [0.84, 10.12, 26.96], [3.72, 4.48, 26.06], [1.57, 8.39, 26.92], [5.61, 8.53, 37.27], [0.04, 11.79, 37.5], [6.43, 6.87, 37.51], [-0.72, 13.32, 36.17], [-2.48, 12.43, 36.15], [1.03, 14.22, 36.15], [5.61, 8.53, 34.85], [-0.02, 11.92, 34.87], [6.48, 6.74, 34.87], [-0.72, 13.33, 33.66], [-2.51, 12.41, 33.49], [1.06, 14.23, 33.49], [5.61, 8.53, 32.1], [-0.03, 11.93, 32.1], [6.49, 6.73, 32.1], [-0.73, 13.36, 30.64], [-2.51, 12.47, 30.79], [1.05, 14.24, 30.77], [5.59, 8.56, 29.35], [-0.04, 11.97, 29.39], [6.47, 6.77, 29.39], [-0.76, 13.38, 28.1], [-2.45, 12.3, 28.11], [1.06, 14.14, 28.04], [5.64, 8.55, 26.89], [-0.08, 11.91, 26.63], [6.5, 6.9, 26.86], [-0.73, 5.33, 37.27], [-6.29, 8.6, 37.5], [0.09, 3.68, 37.51], [0.86, 2.13, 36.17], [-0.9, 1.24, 36.15], [2.61, 3.03, 36.15], [-0.72, 5.33, 34.85], [-6.36, 8.72, 34.87], [0.15, 3.54, 34.87], [0.86, 2.14, 33.66], [-0.93, 1.22, 33.49], [2.64, 3.04, 33.49], [-0.73, 5.33, 32.1], [-6.36, 8.73, 32.1], [0.16, 3.53, 32.1], [0.85, 2.12, 30.63], [-0.95, 1.23, 30.73], [2.59, 3.07, 30.78], [-0.69, 5.3, 29.44], [-6.37, 8.69, 29.39], [0.17, 3.53, 29.38], [0.88, 2.12, 28.12], [-0.94, 1.35, 28.02], [2.67, 2.99, 28.11], [-0.72, 5.44, 26.94], [-6.3, 8.57, 26.83], [0.15, 3.65, 26.68], [-3.89, 11.73, 37.27], [-1.54, 7.0, 37.5], [-3.07, 10.07, 37.51], [-2.31, 8.53, 36.17], [-4.07, 7.63, 36.15], [-0.55, 9.43, 36.15], [-3.89, 11.72, 34.85], [-1.61, 7.12, 34.87], [-3.02, 9.93, 34.87], [-2.31, 8.53, 33.66], [-4.1, 7.62, 33.49], [-0.52, 9.44, 33.49], [-3.89, 11.72, 32.1], [-1.61, 7.14, 32.1], [-3.01, 9.93, 32.1], [-2.31, 8.53, 30.69], [-4.1, 7.6, 30.76], [-0.54, 9.46, 30.77], [-3.92, 11.79, 29.51], [-1.55, 7.09, 29.48], [-3.05, 9.91, 29.43], [-2.26, 8.43, 28.21], [-4.05, 7.48, 28.07], [-0.62, 9.55, 28.1], [-3.64, 11.18, 27.1], [-1.39, 7.19, 26.93], [-3.12, 9.48, 26.71], [-5.48, 6.93, 37.27], [4.79, 10.19, 37.5], [-4.66, 5.28, 37.51], [4.03, 11.72, 36.17], [2.27, 10.83, 36.15], [-2.14, 4.63, 36.15], [-5.48, 6.93, 34.85], [4.73, 10.32, 34.87], [-4.6, 5.14, 34.87], [4.03, 11.73, 33.66], [2.24, 10.81, 33.49], [-2.11, 4.64, 33.49], [-5.48, 6.93, 32.1], [4.72, 10.33, 32.1], [-4.59, 5.13, 32.1], [4.03, 11.72, 30.68], [2.22, 10.84, 30.77], [-2.1, 4.62, 30.76], [-5.47, 6.88, 29.41], [4.71, 10.31, 29.42], [-4.61, 5.13, 29.44], [4.03, 11.74, 28.17], [2.2, 10.88, 28.07], [-2.09, 4.66, 28.06], [-5.5, 6.92, 26.91], [4.55, 10.46, 26.77], [-4.48, 5.01, 26.8]], "relaxed_positions_A": [[5.94, 6.35, 7.29], [0.0, 12.24, 7.41], [0.0, 8.12, 7.58], [-1.98, 10.04, 7.49], [0.0, 8.28, 10.22], [5.94, 6.17, 10.21], [-1.98, 10.2, 10.22], [-0.0, 12.08, 10.31], [-1.98, 10.24, 12.98], [0.0, 8.14, 13.05], [0.0, 12.14, 13.05], [5.94, 6.04, 13.12], [0.0, 12.2, 15.79], [-1.98, 10.1, 15.87], [5.94, 6.11, 15.87], [0.0, 8.0, 15.94], [5.94, 6.17, 18.61], [0.0, 12.06, 18.68], [0.0, 8.07, 18.68], [-1.98, 9.96, 18.75], [-0.01, 8.18, 21.46], [5.97, 6.04, 21.36], [-1.94, 10.1, 21.46], [0.07, 11.99, 21.58], [-1.96, 10.34, 24.14], [-3.67, 8.17, 24.31], [3.9, 4.29, 23.92], [5.84, 6.05, 24.06], [1.98, 6.35, 7.29], [3.96, 4.25, 7.41], [-3.96, 8.12, 7.58], [1.98, 2.05, 7.49], [-3.96, 8.28, 10.22], [1.98, 6.17, 10.21], [1.98, 2.21, 10.22], [3.96, 4.09, 10.31], [1.98, 2.25, 12.98], [-3.96, 8.14, 13.05], [3.96, 4.14, 13.05], [1.98, 6.04, 13.12], [3.96, 4.21, 15.79], [1.98, 2.11, 15.87], [1.98, 6.11, 15.87], [-3.96, 8.0, 15.94], [1.98, 6.17, 18.61], [3.96, 4.07, 18.68], [-3.96, 8.07, 18.68], [-5.94, 9.96, 18.75], [-3.88, 8.12, 21.42], [1.82, 6.01, 21.47], [-5.92, 9.98, 21.45], [-4.0, 11.94, 21.3], [-5.71, 10.06, 24.12], [-7.8, 7.95, 24.26], [0.15, 3.69, 24.39], [1.72, 5.88, 24.35], [-5.94, 6.35, 7.29], [-3.96, 4.25, 7.41], [3.96, 8.12, 7.58], [1.98, 10.04, 7.49], [3.96, 8.28, 10.22], [-5.94, 6.17, 10.21], [1.98, 10.2, 10.22], [-3.96, 4.09, 10.31], [1.98, 10.24, 12.98], [3.96, 8.14, 13.05], [-3.96, 4.14, 13.05], [-5.94, 6.04, 13.12], [-3.96, 4.21, 15.79], [1.98, 10.1, 15.87], [-5.94, 6.11, 15.87], [3.96, 8.0, 15.94], [-5.94, 6.17, 18.61], [-3.96, 4.07, 18.68], [3.96, 8.07, 18.68], [1.98, 9.96, 18.75], [3.88, 8.13, 21.4], [-5.83, 6.02, 21.55], [1.97, 10.09, 21.53], [3.99, 11.83, 21.96], [1.79, 10.22, 24.5], [-0.15, 7.9, 24.39], [-0.15, 12.28, 24.41], [-5.88, 6.09, 24.57], [-1.98, 6.35, 7.29], [0.0, 4.25, 7.41], [0.0, 0.13, 7.58], [-1.98, 2.05, 7.49], [0.0, 0.29, 10.22], [-1.98, 6.17, 10.21], [-1.98, 2.21, 10.22], [-0.0, 4.09, 10.31], [-1.98, 2.25, 12.98], [0.0, 0.15, 13.05], [0.0, 4.14, 13.05], [-1.98, 6.04, 13.12], [0.0, 4.21, 15.79], [-1.98, 2.11, 15.87], [-1.98, 6.11, 15.87], [0.0, 0.01, 15.94], [-1.98, 6.17, 18.61], [0.0, 4.07, 18.68], [0.0, 0.07, 18.68], [5.94, 9.96, 18.75], [0.03, 0.1, 21.39], [-1.98, 5.93, 21.58], [5.91, 9.94, 21.56], [-0.05, 3.81, 21.62], [6.02, 9.72, 24.44], [3.62, 7.89, 24.14], [4.0, 11.77, 24.98], [-1.9, 5.48, 24.67], [0.84, 10.13, 37.27], [3.19, 5.4, 37.49], [1.66, 8.48, 37.5], [2.43, 6.93, 36.16], [0.67, 6.04, 36.14], [4.18, 7.83, 36.15], [0.85, 10.13, 34.84], [3.13, 5.53, 34.86], [1.72, 8.34, 34.86], [2.43, 6.94, 33.65], [0.64, 6.02, 33.48], [4.21, 7.84, 33.48], [0.84, 10.13, 32.09], [3.13, 5.54, 32.1], [1.73, 8.33, 32.09], [2.43, 6.95, 30.7], [0.68, 6.01, 30.78], [4.22, 7.86, 30.73], [0.79, 10.23, 29.45], [3.16, 5.55, 29.36], [1.69, 8.38, 29.47], [2.33, 7.08, 28.23], [0.74, 6.0, 28.13], [4.15, 7.87, 27.97], [0.84, 10.12, 26.94], [3.74, 4.38, 26.08], [1.54, 8.4, 26.92], [5.6, 8.53, 37.27], [0.03, 11.8, 37.49], [6.42, 6.88, 37.5], [-0.74, 13.33, 36.16], [-2.5, 12.43, 36.14], [1.02, 14.23, 36.15], [5.6, 8.53, 34.84], [-0.04, 11.92, 34.86], [6.47, 6.74, 34.86], [-0.74, 13.33, 33.65], [-2.53, 12.42, 33.48], [1.05, 14.24, 33.48], [5.59, 8.53, 32.09], [-0.04, 11.94, 32.1], [6.48, 6.74, 32.09], [-0.74, 13.37, 30.66], [-2.52, 12.47, 30.78], [1.02, 14.23, 30.77], [5.57, 8.58, 29.39], [-0.03, 11.97, 29.39], [6.46, 6.76, 29.4], [-0.76, 13.4, 28.13], [-2.46, 12.29, 28.12], [1.05, 14.16, 28.05], [5.62, 8.57, 26.89], [-0.06, 11.87, 26.64], [6.48, 6.94, 26.87], [-0.74, 5.34, 37.27], [-6.31, 8.6, 37.49], [0.08, 3.68, 37.5], [0.85, 2.14, 36.16], [-0.91, 1.24, 36.14], [2.6, 3.04, 36.15], [-0.74, 5.33, 34.84], [-6.37, 8.73, 34.86], [0.14, 3.55, 34.86], [0.85, 2.14, 33.65], [-0.94, 1.23, 33.48], [2.63, 3.05, 33.48], [-0.74, 5.34, 32.09], [-6.37, 8.74, 32.1], [0.14, 3.54, 32.09], [0.83, 2.12, 30.64], [-0.95, 1.23, 30.72], [2.58, 3.08, 30.77], [-0.72, 5.3, 29.47], [-6.37, 8.69, 29.4], [0.16, 3.52, 29.38], [0.86, 2.11, 28.14], [-0.94, 1.34, 28.03], [2.68, 2.97, 28.12], [-0.72, 5.42, 26.92], [-6.3, 8.51, 26.84], [0.14, 3.69, 26.67], [-3.91, 11.73, 37.27], [-1.56, 7.0, 37.49], [-3.09, 10.07, 37.5], [-2.32, 8.53, 36.16], [-4.08, 7.64, 36.14], [-0.57, 9.43, 36.15], [-3.91, 11.73, 34.84], [-1.62, 7.13, 34.86], [-3.03, 9.94, 34.86], [-2.32, 8.54, 33.65], [-4.11, 7.62, 33.48], [-0.54, 9.44, 33.48], [-3.91, 11.73, 32.09], [-1.62, 7.14, 32.1], [-3.02, 9.93, 32.09], [-2.32, 8.53, 30.68], [-4.1, 7.62, 30.76], [-0.56, 9.47, 30.76], [-3.93, 11.8, 29.55], [-1.57, 7.09, 29.49], [-3.06, 9.92, 29.41], [-2.27, 8.42, 28.21], [-4.07, 7.46, 28.11], [-0.62, 9.51, 28.13], [-3.61, 11.11, 27.13], [-1.36, 7.18, 26.94], [-3.14, 9.42, 26.66], [-5.49, 6.94, 37.27], [4.78, 10.2, 37.49], [-4.67, 5.28, 37.5], [4.02, 11.73, 36.16], [2.25, 10.83, 36.14], [-2.15, 4.64, 36.15], [-5.49, 6.93, 34.84], [4.71, 10.33, 34.86], [-4.61, 5.14, 34.86], [4.01, 11.73, 33.65], [2.22, 10.82, 33.48], [-2.12, 4.65, 33.48], [-5.49, 6.93, 32.09], [4.71, 10.34, 32.1], [-4.61, 5.14, 32.09], [4.01, 11.72, 30.7], [2.22, 10.84, 30.76], [-2.11, 4.62, 30.76], [-5.46, 6.9, 29.46], [4.71, 10.31, 29.44], [-4.62, 5.14, 29.46], [4.02, 11.74, 28.2], [2.21, 10.85, 28.1], [-2.1, 4.67, 28.08], [-5.51, 6.88, 26.87], [4.57, 10.44, 26.8], [-4.51, 5.02, 26.82]], "largest_force_eV_per_A": 0.058}, "notes_on_the_results": {"warnings": ["The joined cell has rearranged, moving an atom of O in MoO₂ by 1.5 Å, and another search could end elsewhere.", "Alone, the slab of MoO₂ has rearranged, moving an atom of O by 2.2 Å. Its bare levels are that slab's, and the work is measured against it."]}, "run_times": ["structure search with the learned potential PET-MAD and D3 (247 atoms): 420 s on 16 vCPUs (AMD EPYC).", "r²SCAN+rVV10 potentials and edges of a bulk crystal in our DFT code (4 atoms): 6 s on 16 vCPUs (AMD EPYC).", "HSE06 band edges of a bulk crystal in our DFT code (4 atoms): 6 s on 16 vCPUs (AMD EPYC).", "r²SCAN+rVV10 relaxation of a slab in our DFT code, 3 runs (112 to 247 atoms): 87 to 934 s each on 16 vCPUs (Intel Xeon).", "r²SCAN+rVV10 single point of a slab in our DFT code (247 atoms): 539 s on 60 vCPUs (Intel Xeon).", "r²SCAN+rVV10 single point of a slab in our DFT code, 2 runs (112 to 135 atoms): 174 to 298 s each on 16 vCPUs (Intel Xeon)."]}